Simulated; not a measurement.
{"reaction": "MoF6 + (CH3)3CNH2 → Mo((CH3)3CNH)F5 + HF", "what": "Protolysis in the gas: the (CH3)3CNH of (CH3)3CNH2 takes the place of F on Mo, and that leaves with its H.", "about": "One reaction of two uncharged molecules in the gas. The first is a precursor for atomic layer or chemical vapour deposition, a fragment of one or the product of its earlier exchanges, and the other a co-reactant, etchant, by-product or radical that it may meet. Such reactions run where doses overlap, and are only analogues of those on a surface. The reaction was listed by rule, so the same pair may react faster in another way, and its molecules may never have been made. Each is taken as a monomer, though some, such as BH3 and many of Al's, dimerise. Formulas show which atoms are joined, and no multiple bonds.", "method": {"program": "PySCF 2.15.1, in Gaussian basis sets with density fitting. Elements beyond Kr have scalar-relativistic core potentials, and lighter ones no relativity.", "search": "The learned potential OrbMol-v2 searched each molecule's shapes, conformers and spins. It sought the path from random guesses with the bonds half made, and by drawing the free molecules together, and followed each saddle down on both sides. Isomers of one complex are taken to interconvert freely.", "structures": "The lowest few forms of each molecule and the lowest path's saddles were relaxed in ωB97X-D3(BJ), in def2-TZVP with def2-SVP on C and H. So were that path's intermediates, and the reactants' complex and the deepest one where the potential binds them by over 34 kJ/mol, in one whole spin. That functional also gave the harmonic vibrations (by finite differences), the dipoles, the Mayer bond orders and the Hirshfeld charges, whose free atoms are spherical, spin-restricted Hartree–Fock ones.", "energies": "Single points on those structures in def2-TZVPD, with no counterpoise correction. ωB97M-V is the main method, and each molecule has the spin that is lowest in it. Open shells are unrestricted, and so is a singlet saddle, pair's complex or molecule with a partly filled d shell, where ωB97X-D3(BJ) finds that lower. Those states were tested for stability only in that functional, from which the others start. The d⁰ molecules of Cr, Ru and Os were tested too, unless a doubt says otherwise, but are taken as open shells only where all four functionals prefer that by 8 kJ/mol or more, since exact exchange favours it. Other singlet molecules are restricted and untested. r²SCAN has no exact exchange, and usually puts barriers too low. Spin–orbit coupling is left out, but for the levels of free O, OH and halogen atoms, which are from separate first-order PBE0 runs in our DFT code.", "thermal_terms": "Ideal gases at 1 bar, of rigid rotors with unscaled harmonic vibrations, each in one conformer. The entropy of modes under about 100 cm⁻¹ is damped by Grimme's formula. All the methods share these terms.", "rates": "Transition-state theory from the free reactants over each saddle, with Eckart's tunnelling. That is in series with their meeting, as hard spheres 5 Å across, and with the products' parting, by detailed balance with such a meeting (or for a single product, with its falling apart at kT/h). They're forward rates, in the limit of high pressure, with any complex in a steady state. An error of 10 kJ/mol changes one eightfold at 300 °C. The shared entropies' error can be tenfold too, and isn't in the spread."}, "known_errors": ["Against measurements on small molecules, ωB97M-V missed three of our five marks. Its reaction enthalpies are off by 7 kJ/mol on average (8%) in 27 cases with no transition metal, which passed, and by 20 (24%) in 14 with one, which missed. Its 16 rates of abstraction are off threefold on average, which passed. Its 12 other rates are off twentyfold, and their changes between like cases by 106%, which missed. The worst are its only two of transition metals: Ti(NMe2)4 with NH3 is ten million times too slow, for no known reason, and Fe(CO)4 with H2, which changes spin, 20,000 times too fast. Its 20 activation energies are off by 7 kJ/mol (42%), which missed. In that order CCSD(T), which lacks that Ti case, is off by 6%, 16%, elevenfold, eightfold and 21%. Four more cases have no calculated rate. Nearly all the rates are of silanes and germanes, and none is of Mo, W, Ru, Rh or Ir, nor of an exchange between centres, a silylation, an addition to an oxo or a transfer of O.", "In 47 random cases with a rate, most of them small, a separate search from other random starts gave one over ten times higher in 1 (2%), by 300,000 times, and over ten times lower in 2.", "DFT refines only the potential's lowest saddle for a stage, unless that fails. "], "molecules": {"MoF6": {"spin": "singlet", "reacting_bonds": ["Mo–F 1.82 Å, order 0.97"], "charges_e": ["Mo +1.15"], "dipole_D": 0.0, "symmetry_number": 24}, "(CH3)3CNH2": {"spin": "singlet", "reacting_bonds": ["H–N 1.02 Å, order 0.99"], "dipole_D": 1.29, "symmetry_number": 1}, "Mo((CH3)3CNH)F5": {"spin": "singlet", "reacting_bonds": ["Mo–N 1.90 Å, order 1.34"], "charges_e": ["Mo +1.04"], "dipole_D": 5.87, "symmetry_number": 1}, "HF": {"spin": "singlet", "reacting_bonds": ["H–F 0.93 Å, order 0.97"], "dipole_D": 1.9, "symmetry_number": 1}}, "reaction_enthalpy_at_298_K_kJ_mol": {"ωB97M-V": 5.7, "PW6B95-D3(BJ)": -4.9, "PBE0-D3(BJ)": -0.7, "r²SCAN-D4": 16.0, "range": "20.9 kJ/mol, of values near zero", "signs": "differ"}, "of_which_zero_point_kJ_mol": -7.1, "reaction_entropy_at_298_K_J_mol_K": -17.1, "ωB97M-V_reaction_free_energy_at_1_bar_kJ_mol": {"100 °C": 12.6, "200 °C": 14.9, "300 °C": 17.1, "400 °C": 19.2}, "paths": [{"whole_spin": "singlet", "tries": 176, "path": "The lowest found. A lower one may exist.", "stages": [{"imaginary_mode_cm-1": "257i", "enthalpy_over_the_free_reactants_at_298_K_kJ_mol": {"ωB97M-V": 59.6, "PW6B95-D3(BJ)": 56.5, "PBE0-D3(BJ)": 57.6, "r²SCAN-D4": 56.1, "range": "3.5 kJ/mol, 6% of their mean size", "signs": "agree"}, "of_which_zero_point_kJ_mol": 1.5, "entropy_at_298_K_J_mol_K": -179.4, "parting": ["Mo–F 2.46 Å, order 0.38", "H–N 1.45 Å, order 0.23"], "forming": ["Mo–N 2.05 Å, order 0.93", "H–F 1.03 Å, order 0.70"], "charge_on_the_first_reactants_atoms_e": -0.14, "structure_Å": "Mo 0.00 0.00 0.00; F -1.17 -1.39 0.16; F 0.21 1.69 0.72; F 0.40 -0.47 1.73; F -1.48 0.90 -0.61; F 0.27 -0.30 -1.77; F 1.27 -2.09 -0.18; C 2.17 2.16 -1.57; H 2.83 2.69 -2.28; H 1.22 1.96 -2.09; H 1.97 2.83 -0.72; C 2.86 0.87 -1.11; C 4.17 1.22 -0.40; H 4.68 0.32 -0.04; H 4.00 1.89 0.46; H 4.85 1.74 -1.09; C 3.16 -0.05 -2.30; H 3.85 0.46 -2.99; H 3.64 -0.98 -1.95; H 2.26 -0.31 -2.86; N 2.05 0.14 -0.09; H 1.94 -1.31 -0.16; H 2.31 0.46 0.84"}], "lowest_complexes_found": [{"what": "the reactants' complex", "enthalpy_over_the_free_reactants_at_298_K_kJ_mol": {"ωB97M-V": -63.4, "PW6B95-D3(BJ)": -67.2, "PBE0-D3(BJ)": -59.8, "r²SCAN-D4": -63.6, "range": "7.4 kJ/mol, 12% of their mean size", "signs": "agree"}, "entropy_at_298_K_J_mol_K": -175.5, "parting": ["Mo–F 1.86 Å, order 0.94", "H–N 1.02 Å, order 0.95"], "forming": ["Mo–N 2.29 Å, order 0.57", "H–F 2.23 Å, order 0.00"], "charge_on_the_first_reactants_atoms_e": -0.26}]}], "rates": {"°C": [100, 200, 300, 400], "log10_rate_constant_cm3_per_molecule_and_s": {"ωB97M-V": [-24.2, -22.3, -21.0, -20.1], "PW6B95-D3(BJ)": [-23.7, -21.9, -20.7, -19.9], "PBE0-D3(BJ)": [-23.9, -22.1, -20.8, -20.0], "r²SCAN-D4": [-23.7, -21.9, -20.7, -19.9], "range": [0.5, 0.4, 0.3, 0.2]}, "ωB97M-V_log10_chance_per_collision": [-14.6, -12.8, -11.6, -10.7], "ωB97M-V_limited_at_300_°C_by": "a saddle", "ωB97M-V_tunnelling_factor_at_the_highest_saddle": [1.0, 1.0, 1.0, 1.0]}, "run_times": ["search over shapes, conformers and spins, with the learned potential OrbMol-v2, 4 runs (2 to 21 atoms): 12 to 132 s each on 4 vCPUs (AMD EPYC).", "ωB97X-D3(BJ) relaxations and vibrations, and single points in four functionals, in PySCF (7 atoms): 222 s on 8 vCPUs (Intel Xeon).", "ωB97X-D3(BJ) relaxations and vibrations, and single points in four functionals, in PySCF, 2 runs (2 to 16 atoms): 10 to 340 s each on 4 vCPUs (AMD EPYC).", "ωB97X-D3(BJ) relaxations and vibrations, and single points in four functionals, in PySCF (21 atoms): 2,673 s on 16 vCPUs (AMD EPYC).", "search for a reaction's path, with the learned potential OrbMol-v2, 2 runs (23 atoms): 890 to 1,491 s each on 16 vCPUs (AMD EPYC).", "ωB97X-D3(BJ) saddle search and vibrations, and single points in four functionals, in PySCF (23 atoms): 2,910 s on 16 vCPUs (AMD EPYC).", "ωB97X-D3(BJ) relaxation of a complex, its vibrations, and single points in four functionals, in PySCF (23 atoms): 3,157 s on 16 vCPUs (AMD EPYC)."]}